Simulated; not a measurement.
{"property": "nucleation of a metal on a surface: a small cluster, flat against heaped", "metal": "Sn", "atoms": 5, "substrate": "a free monolayer of MoS₂, with one top S in 16 missing", "series": ["Sn clusters on a free monolayer of MoS₂, with one top S in 16 missing, by the number of atoms", "Clusters of 5 atoms on a free monolayer of MoS₂, with one top S in 16 missing, by the metal", "Clusters of 5 Sn atoms, by the substrate"], "slab": "The sheet has the bulk crystal's lattice, and one atom is held so that it can't drift. Its cell has 47 atoms.", "method": "Plane-wave PAW DFT, with a dipole correction, a 2×2 k-mesh and 0.03 eV of Gaussian smearing, from which the energies are extrapolated to none. r²SCAN+rVV10 (cutoff 450 eV) chose the structures. PBEsol (420 eV) and rev-vdW-DF2 (420 eV) relaxed those again wherever they give a value, with no wider search. All are on r²SCAN+rVV10's lattice. In the DFT code each final energy had a search for lower electronic states with collinear spins, which doesn't try every magnetic order. There is no spin–orbit, zero-point or thermal term, and no vibrations were calculated. The free atom is in each method's lowest state, which needn't be the real atom's.", "search": "The learned potentials PET-MAD-S v1.6.0 and PET-OMat-S v1.0.0 (with D3) and a third one relaxed 470 random, grown and altered starts, and any that split or came within 4.3 Å of its periodic image was dropped. r²SCAN+rVV10 at 450 eV on a 1×1 k-mesh shifted off Γ began to relax 23 of their low structures, and went on with 5, of which 3 had the full settings. A potential also chose some of the relaxations' steps, but every structure here ends on DFT's own forces (at most 0.06 eV/Å, or 0.08 in the other relaxed methods).", "definitions": "A cluster is heaped if an atom sits on top of others, or stands over 1.2 Å above one and clearly further from the slab, so an upright one counts. Any other is called flat, and can be tilted, puckered or even three-dimensional. Either may be a saddle. One under which a bond of the slab has parted counts apart, as reacted. Reactions, alloying and defects weren't searched for. But for their difference, the energies are of the lower of flat and heaped, and a positive binding is a gain.", "known_errors": "This method missed our own marks against measurements. In r²SCAN+rVV10, dimers' binding on metals had a median error of 47% (0.09 eV; always guessing the measured median gives 34%), too strong in 6 of 14, with the right sign in 10 of 11 changes over 0.1 eV. Lone atoms' binding, nearly all on metals, had a median error of 26% (0.53 eV; always guessing the measured median gives 15%), too strong in 21 of 26, with the right sign in 48 of 62 changes over 0.1 eV. Whether the flat cluster of six is the lower gave the observed wetting in 50 of 59 pairs, and wrongly said 'wets' in 9 and 'does not wet' in 0, while guessing that metals alone are wetted gets 50. No nitride, silica or passivated face was among these. A search of twice the effort from another seed, on 25 random pairs of this sort, ended over 0.1 eV lower for 8 of 129 structures and as much higher for 1 (by at most 1.2 eV, or 11% of that one's binding against free atoms). It found 6 forms that the first hadn't, and missed 3. With a denser mesh (and a metal one layer thicker) or a wider sheet, the binding per atom of 12 clusters of four against free atoms moved by at most 0.09 eV (2%). Heaped less flat moved by at most 0.11 eV (10% of its mean size), but for one case whose new search missed the lowest heap, by 2.0 eV.", "doubts": ["The lone adatom sits in the cell's one vacancy, so a binding against lone adatoms or smaller clusters sets one cluster on one vacancy against parts that each have their own. It's far weaker than the binding of an atom that arrives over the perfect sheet, and a negative value doesn't mean that the atoms repel.", "Some of these results are doubtful; see the notes after them."], "note": "Its flat form's atoms differ in height by 2.1 Å, so that form isn't a level layer.", "energies_eV": {"heaped less flat, for the whole cluster (positive if flat is lower)": {"r²SCAN+rVV10": -0.72, "PBEsol": -0.64, "rev-vdW-DF2": -0.59}, "binding per atom, against lone adatoms": {"r²SCAN+rVV10": -0.35, "PBEsol": -0.33, "rev-vdW-DF2": -0.3}, "binding of the last atom, against a lone adatom": {"r²SCAN+rVV10": 0.25, "PBEsol": 0.12, "rev-vdW-DF2": 0.19}, "binding per atom, against free atoms": {"r²SCAN+rVV10": 3.11, "PBEsol": 3.27, "rev-vdW-DF2": 3.05}, "binding against two clusters, of 3 and 2 atoms": {"r²SCAN+rVV10": 0.49, "PBEsol": 0.07, "rev-vdW-DF2": 0.4}}, "agreement_on_the_sign": {"heaped less flat, for the whole cluster (positive if flat is lower)": "all 3 methods agree", "binding per atom, against lone adatoms": "all 3 methods agree"}, "structures_in_r²SCAN+rVV10": {"surface_cell_ang": [[12.69, 0.0], [-6.35, 10.99]], "flat": {"shape": "three-dimensional", "raised_atoms": 0, "distances_between_neighbours_ang": [2.97, 2.97, 2.99, 3.07, 3.13, 3.19], "each_atom's_nearest_in_the_slab_ang": ["S 2.64", "S 2.61", "S 2.84", "S 2.66", "Mo 2.79, Mo 2.79, Mo 2.81, S 3.16, S 3.20, S 3.20"], "heights_over_the_clean_slab's_highest_atom_but_H_ang": [2.53, 2.53, 2.65, 2.62, 0.53], "largest_move_of_a_slab_atom_but_H_ang": 0.18, "bader_charge_e": 1.26, "atoms'_Hirshfeld_moments_muB": [0.0, 0.0, 0.0, 0.0, 0.0], "moment_of_the_cell_muB": 0.0, "highest_filled_and_lowest_empty_level_on_the_mesh_from_the_vacuum_eV": [-4.73, -3.82], "binding_within_the_cluster_lifted_off_and_frozen_eV": 10.17, "binding_of_that_frozen_cluster_to_the_slab_eV": 4.65, "distance_to_its_periodic_image_ang": 6.8, "atoms_from_its_middle_ang": ["Sn -0.92 0.87 0.36", "Sn 2.16 0.29 0.36", "Sn -0.06 -2.00 0.48", "Sn 1.08 3.06 0.45", "Sn -2.27 -2.23 -1.64"], "nearest_slab_atoms_ang": ["S 2.42 0.51 -2.23", "S -0.76 0.52 -2.26", "S 0.86 3.24 -2.20", "Mo -2.30 -4.10 -3.72", "Mo -3.92 -1.29 -3.69", "Mo -0.70 -1.29 -3.78", "S 0.84 -2.22 -2.21", "S -0.72 -4.98 -2.15", "S -3.89 -4.97 -2.15", "S -3.89 0.54 -2.15", "S -5.49 -2.23 -2.14"]}, "heaped": {"shape": "three-dimensional", "raised_atoms": 1, "distances_between_neighbours_ang": [2.84, 2.96, 2.96, 2.97, 2.97, 3.16], "each_atom's_nearest_in_the_slab_ang": ["S 4.25", "Mo 2.74, Mo 2.76, Mo 2.77", "S 2.63", "S 2.65", "S 2.63"], "heights_over_the_clean_slab's_highest_atom_but_H_ang": [3.18, 0.4, 2.52, 2.55, 2.52], "largest_move_of_a_slab_atom_but_H_ang": 0.14, "bader_charge_e": 1.1, "atoms'_Hirshfeld_moments_muB": [0.0, 0.0, 0.0, 0.0, 0.0], "moment_of_the_cell_muB": 0.0, "highest_filled_and_lowest_empty_level_on_the_mesh_from_the_vacuum_eV": [-4.84, -3.77], "binding_within_the_cluster_lifted_off_and_frozen_eV": 10.67, "binding_of_that_frozen_cluster_to_the_slab_eV": 4.88, "distance_to_its_periodic_image_ang": 8.7, "atoms_from_its_middle_ang": ["Sn 1.59 0.92 0.95", "Sn 2.08 1.20 -1.83", "Sn -1.29 1.08 0.28", "Sn -2.67 -1.54 0.32", "Sn 0.29 -1.66 0.28"], "nearest_slab_atoms_ang": ["S 0.49 -1.54 -2.34", "S -1.09 1.20 -2.34", "S -2.67 -1.54 -2.33", "Mo 3.70 2.14 -3.83", "Mo 2.08 -0.68 -3.86", "Mo 0.45 2.15 -3.86", "S 5.25 1.19 -2.26", "S 3.66 3.96 -2.27", "S 3.66 -1.56 -2.29", "S 0.48 3.95 -2.29"]}}, "lone_adatom": {"binding_against_the_free_atom_eV": {"r²SCAN+rVV10": 3.46, "PBEsol": 3.6, "rev-vdW-DF2": 3.35}, "in_r²SCAN+rVV10": {"each_atom's_nearest_in_the_slab_ang": ["Mo 2.99, Mo 2.99, Mo 2.99, S 3.22, S 3.22, S 3.22"], "heights_over_the_clean_slab's_highest_atom_but_H_ang": [0.73], "largest_move_of_a_slab_atom_but_H_ang": 0.08, "bader_charge_e": 0.51, "atoms'_Hirshfeld_moments_muB": [0.2], "moment_of_the_cell_muB": 2.0, "highest_filled_and_lowest_empty_level_on_the_mesh_from_the_vacuum_eV": [-5.59, -5.0]}}, "free_atom's_unpaired_electrons": {"r²SCAN+rVV10": 2.0, "PBEsol": 2.0, "rev-vdW-DF2": 2.0, "HSE06+D3(BJ)": 2.0}, "clean_slab_in_r²SCAN+rVV10": {"band_edges_from_the_vacuum_on_a_3x3_mesh_through_Gamma_eV": [-6.02, -4.85]}, "other_runs": "Those of the lone adatom, the clean slab and the other references are in this pair's record of two atoms, and each smaller cluster's in its own.", "notes_on_the_results": {"doubts": ["The program questioned the state or energy of the heaped cluster of 4 in r²SCAN+rVV10 (unconfirmed_state), the heaped cluster of 4 in rev-vdW-DF2 (unconfirmed_state), the free atom in PBEsol (fractionally_occupied_shell) and the free atom in rev-vdW-DF2 (fractionally_occupied_shell)."]}, "run_times": ["relaxations with a learned potential, and not DFT, 5 runs (52 atoms): 1 to 25 s each on one shared H100.", "search for a cluster's structures on the learned potential PET-MAD-S v1.6.0 (52 atoms): 171 s on 8 vCPUs (Intel Xeon).", "search for a cluster's structures on the learned potential PET-OMat-S v1.0.0 (52 atoms): 178 s on 8 vCPUs (Intel Xeon).", "r²SCAN+rVV10 points of a first look at a cluster, in the DFT code, 9 runs (52 atoms): 83 to 218 s each on 8 vCPUs (AMD EPYC, AMD EPYC 9755, Intel Xeon).", "r²SCAN+rVV10 points of a first look at a cluster (first steps chosen on PET-MAD-S v1.6.0, corrected to them), in the DFT code, 7 runs (52 atoms): 93 to 296 s each on 8 vCPUs (AMD EPYC 9755, Intel Xeon).", "r²SCAN+rVV10 points of a first look at a cluster (first steps chosen on PET-OMat-S v1.0.0, corrected to them), in the DFT code, 7 runs (52 atoms): 93 to 247 s each on 8 vCPUs (AMD EPYC 9755, Intel Xeon).", "r²SCAN+rVV10 points that relax a cluster (first steps chosen on PET-OMat-S v1.0.0, corrected to them), in the DFT code, 2 runs (52 atoms): 53 to 62 s each on 8 vCPUs (Intel Xeon).", "r²SCAN+rVV10 points that relax a cluster (first steps chosen on PET-MAD-S v1.6.0, corrected to them), in the DFT code (52 atoms): 61 s on 8 vCPUs (Intel Xeon).", "r²SCAN+rVV10 points that relax a cluster, in the DFT code (52 atoms): 73 s on 8 vCPUs (Intel Xeon).", "r²SCAN+rVV10 points that relax a cluster, with the search for lower states, in the DFT code (52 atoms): 563 s on 16 vCPUs (Intel Xeon).", "r²SCAN+rVV10 points that relax a cluster, with the search for lower states (first steps chosen on PET-OMat-S v1.0.0, corrected to them), in the DFT code (52 atoms): 193 s on 16 vCPUs (AMD EPYC).", "r²SCAN+rVV10 points that relax a cluster, with the search for lower states (first steps chosen on PET-MAD-S v1.6.0, corrected to them), in the DFT code (52 atoms): 197 s on 16 vCPUs (AMD EPYC).", "PBEsol points that relax a cluster, with the search for lower states (first steps chosen on PET-OMat-S v1.0.0, corrected to them), in the DFT code (52 atoms): 199 s on 16 vCPUs (AMD EPYC).", "rev-vdW-DF2 points that relax a cluster, with the search for lower states (first steps chosen on PET-OMat-S v1.0.0, corrected to them), in the DFT code (52 atoms): 182 s on 16 vCPUs (Intel Xeon).", "r²SCAN+rVV10 single points of a cluster lifted off its slab, with the search for lower states, in the DFT code, 2 runs (5 atoms): 236 to 277 s each on 8 vCPUs (Intel Xeon).", "PBEsol points that relax a cluster, with the search for lower states (first steps chosen on PET-MAD-S v1.6.0, corrected to them), in the DFT code (52 atoms): 165 s on 16 vCPUs (Intel Xeon).", "rev-vdW-DF2 points that relax a cluster, with the search for lower states (first steps chosen on PET-MAD-S v1.6.0, corrected to them), in the DFT code (52 atoms): 277 s on 16 vCPUs (Intel Xeon)."]}